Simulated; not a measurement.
{"series": "Diffusion of Ca along grain boundaries of Ir (fcc)", "what_changes": "the boundary", "about": "These values are gathered from the members' own records, and the series may have further members that aren't given here. A pair of members is compared in the methods that have both. The methods disagree on it if two put it in opposite orders, each by more than any stated margin, and it's otherwise too close to tell if one is within that margin. Signs are counted likewise. A percentage is null where the mean size is within the margin. Agreement between methods doesn't show that they're right.", "quantities": [{"quantity": "activation energy in the easiest direction, in eV", "methods_and_checks": ["r²SCAN forms and saddles in the DFT code, from a learned potential's search, with the other methods as single points on those structures, scaled to their own lattices. They're at 0 K, with one defect in a small periodic cell. Each activation energy counts from the lowest state in its own cell, so a boundary that binds the mover can have a higher one than the crystal and still carry more. H, B, C, N and O were made to travel only as interstitials. This sort missed its lab check, of activation energies in metals. Differences between guests in one metal were off by 0.41 eV, or 148% of their measured size. Differences between metals' self-diffusion were off by 0.50 eV, or 54% of their measured size. Most guests' measurements are of the triple product, which includes segregation, and were compared with the route's top over the guest in the perfect crystal. The median of three of our higher-energy boundaries stood for a polycrystal. Each was taken in its easiest direction, though a real polycrystal needs the harder ones too."], "members": [{"member": "Σ11 (113)[1-10] symmetric tilt boundary", "r²SCAN": 3.36, "PBEsol": 3.31, "RPBE": 3.17}, {"member": "Σ5 (210)[001] symmetric tilt boundary", "note": "For Ca as an interstitial, or on a site beside an interstitial Ir atom, at the boundary: in this narrow cell it can travel through its periodic image, by a closed row of displaced atoms or by leaving a part of itself behind, which is no lone defect's route. Such forms, and the hops whose proposed paths do so, were set aside. ", "r²SCAN": 3.37, "PBEsol": 3.58, "RPBE": 3.2}, {"member": "Σ5 (310)[001] symmetric tilt boundary", "r²SCAN": 3.96, "PBEsol": 4.24, "RPBE": 3.67}], "agreement": {"margin": 0.05, "all methods": {"on_each_member's_sign": {"agree": 3, "disagree": 0}, "on_each_pair's_order": {"agree": 2, "disagree": 0, "too_close_to_tell": 1}}, "PBEsol against r²SCAN": {"on_each_member's_sign": {"agree": 3, "disagree": 0}, "on_each_pair's_order": {"agree": 2, "disagree": 0, "too_close_to_tell": 1}, "mean_difference": 0.147, "mean_absolute_difference_as_percent_of_the_mean_size": 5.1, "mean_absolute_difference_in_changes_between_members_as_percent_of_their_mean_size": 55.0}, "RPBE against r²SCAN": {"on_each_member's_sign": {"agree": 3, "disagree": 0}, "on_each_pair's_order": {"agree": 2, "disagree": 0, "too_close_to_tell": 1}, "mean_difference": -0.217, "mean_absolute_difference_as_percent_of_the_mean_size": 6.1, "mean_absolute_difference_in_changes_between_members_as_percent_of_their_mean_size": 20.0}}}, {"quantity": "segregation energy of the lowest state, in eV (negative where it's bound)", "methods_and_checks": ["r²SCAN forms and saddles in the DFT code, from a learned potential's search, with the other methods as single points on those structures, scaled to their own lattices. They're at 0 K, with one defect in a small periodic cell. Each activation energy counts from the lowest state in its own cell, so a boundary that binds the mover can have a higher one than the crystal and still carry more. H, B, C, N and O were made to travel only as interstitials. This sort missed its lab check, of activation energies in metals. Differences between guests in one metal were off by 0.41 eV, or 148% of their measured size. Differences between metals' self-diffusion were off by 0.50 eV, or 54% of their measured size. Most guests' measurements are of the triple product, which includes segregation, and were compared with the route's top over the guest in the perfect crystal. The median of three of our higher-energy boundaries stood for a polycrystal. Each was taken in its easiest direction, though a real polycrystal needs the harder ones too."], "members": [{"member": "Σ11 (113)[1-10] symmetric tilt boundary", "r²SCAN": -1.06, "PBEsol": -0.78, "RPBE": -1.03}, {"member": "Σ5 (210)[001] symmetric tilt boundary", "note": "For Ca as an interstitial, or on a site beside an interstitial Ir atom, at the boundary: in this narrow cell it can travel through its periodic image, by a closed row of displaced atoms or by leaving a part of itself behind, which is no lone defect's route. Such forms, and the hops whose proposed paths do so, were set aside. ", "r²SCAN": -2.26, "PBEsol": -2.15, "RPBE": -2.26}, {"member": "Σ5 (310)[001] symmetric tilt boundary", "r²SCAN": -2.27, "PBEsol": -2.24, "RPBE": -2.19}], "agreement": {"margin": 0.05, "all methods": {"on_each_member's_sign": {"agree": 3, "disagree": 0}, "on_each_pair's_order": {"agree": 2, "disagree": 1}}, "PBEsol against r²SCAN": {"on_each_member's_sign": {"agree": 3, "disagree": 0}, "on_each_pair's_order": {"agree": 2, "disagree": 0, "too_close_to_tell": 1}, "mean_difference": 0.14, "mean_absolute_difference_as_percent_of_the_mean_size": 7.5, "mean_absolute_difference_in_changes_between_members_as_percent_of_their_mean_size": 20.7}, "RPBE against r²SCAN": {"on_each_member's_sign": {"agree": 3, "disagree": 0}, "on_each_pair's_order": {"agree": 2, "disagree": 0, "too_close_to_tell": 1}, "mean_difference": 0.0367, "mean_absolute_difference_as_percent_of_the_mean_size": 2.0, "mean_absolute_difference_in_changes_between_members_as_percent_of_their_mean_size": 6.6}}}, {"quantity": "activation energy in the easiest direction less the perfect crystal's, in eV", "methods_and_checks": ["r²SCAN forms and saddles in the DFT code, from a learned potential's search, with the other methods as single points on those structures, scaled to their own lattices. They're at 0 K, with one defect in a small periodic cell. Each activation energy counts from the lowest state in its own cell, so a boundary that binds the mover can have a higher one than the crystal and still carry more. H, B, C, N and O were made to travel only as interstitials. This sort missed its lab check, of activation energies in metals. Differences between guests in one metal were off by 0.41 eV, or 148% of their measured size. Differences between metals' self-diffusion were off by 0.50 eV, or 54% of their measured size. Most guests' measurements are of the triple product, which includes segregation, and were compared with the route's top over the guest in the perfect crystal. The median of three of our higher-energy boundaries stood for a polycrystal. Each was taken in its easiest direction, though a real polycrystal needs the harder ones too."], "members": [{"member": "Σ11 (113)[1-10] symmetric tilt boundary", "r²SCAN": -0.42, "PBEsol": -0.84, "RPBE": -0.35}, {"member": "Σ5 (210)[001] symmetric tilt boundary", "note": "For Ca as an interstitial, or on a site beside an interstitial Ir atom, at the boundary: in this narrow cell it can travel through its periodic image, by a closed row of displaced atoms or by leaving a part of itself behind, which is no lone defect's route. Such forms, and the hops whose proposed paths do so, were set aside. ", "r²SCAN": -0.41, "PBEsol": -0.57, "RPBE": -0.31}, {"member": "Σ5 (310)[001] symmetric tilt boundary", "r²SCAN": 0.18, "PBEsol": 0.09, "RPBE": 0.16}], "agreement": {"margin": 0.05, "all methods": {"on_each_member's_sign": {"agree": 3, "disagree": 0}, "on_each_pair's_order": {"agree": 2, "disagree": 0, "too_close_to_tell": 1}}, "PBEsol against r²SCAN": {"on_each_member's_sign": {"agree": 3, "disagree": 0}, "on_each_pair's_order": {"agree": 2, "disagree": 0, "too_close_to_tell": 1}, "mean_difference": -0.223, "mean_absolute_difference_as_percent_of_the_mean_size": 66.3, "mean_absolute_difference_in_changes_between_members_as_percent_of_their_mean_size": 55.0}, "RPBE against r²SCAN": {"on_each_member's_sign": {"agree": 3, "disagree": 0}, "on_each_pair's_order": {"agree": 2, "disagree": 0, "too_close_to_tell": 1}, "mean_difference": 0.05, "mean_absolute_difference_as_percent_of_the_mean_size": 18.8, "mean_absolute_difference_in_changes_between_members_as_percent_of_their_mean_size": 20.0}}}, {"quantity": "activation energy of that mover's dilute flux in the easiest direction less the perfect crystal's, in eV (with the segregation energy counted)", "methods_and_checks": ["r²SCAN forms and saddles in the DFT code, from a learned potential's search, with the other methods as single points on those structures, scaled to their own lattices. They're at 0 K, with one defect in a small periodic cell. Each activation energy counts from the lowest state in its own cell, so a boundary that binds the mover can have a higher one than the crystal and still carry more. H, B, C, N and O were made to travel only as interstitials. This sort missed its lab check, of activation energies in metals. Differences between guests in one metal were off by 0.41 eV, or 148% of their measured size. Differences between metals' self-diffusion were off by 0.50 eV, or 54% of their measured size. Most guests' measurements are of the triple product, which includes segregation, and were compared with the route's top over the guest in the perfect crystal. The median of three of our higher-energy boundaries stood for a polycrystal. Each was taken in its easiest direction, though a real polycrystal needs the harder ones too."], "members": [{"member": "Σ11 (113)[1-10] symmetric tilt boundary", "r²SCAN": -1.49, "PBEsol": -1.62, "RPBE": -1.38}, {"member": "Σ5 (210)[001] symmetric tilt boundary", "note": "For Ca as an interstitial, or on a site beside an interstitial Ir atom, at the boundary: in this narrow cell it can travel through its periodic image, by a closed row of displaced atoms or by leaving a part of itself behind, which is no lone defect's route. Such forms, and the hops whose proposed paths do so, were set aside. ", "r²SCAN": -2.68, "PBEsol": -2.71, "RPBE": -2.58}, {"member": "Σ5 (310)[001] symmetric tilt boundary", "r²SCAN": -2.09, "PBEsol": -2.15, "RPBE": -2.03}], "agreement": {"margin": 0.05, "all methods": {"on_each_member's_sign": {"agree": 3, "disagree": 0}, "on_each_pair's_order": {"agree": 3, "disagree": 0}}, "PBEsol against r²SCAN": {"on_each_member's_sign": {"agree": 3, "disagree": 0}, "on_each_pair's_order": {"agree": 3, "disagree": 0}, "mean_difference": -0.0733, "mean_absolute_difference_as_percent_of_the_mean_size": 3.5, "mean_absolute_difference_in_changes_between_members_as_percent_of_their_mean_size": 8.4}, "RPBE against r²SCAN": {"on_each_member's_sign": {"agree": 3, "disagree": 0}, "on_each_pair's_order": {"agree": 3, "disagree": 0}, "mean_difference": 0.09, "mean_absolute_difference_as_percent_of_the_mean_size": 4.3, "mean_absolute_difference_in_changes_between_members_as_percent_of_their_mean_size": 4.2}}}]}